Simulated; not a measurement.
{"material": "amorphous Al₆₈Ta₂₅Si₇ oxide", "family": "silicate, aluminate and oxynitride glasses", "design": {"Al": 68, "Mg": 0, "Sr": 0, "La": 0, "Y": 0, "Sc": 0, "Ta": 25, "Ti": 0, "nitrogen": 0}, "nominal_atomic_percent": {"Al": 24.42, "Ta": 8.98, "Si": 2.51, "O": 64.09}, "method": "One small cell of this glass, which a learned potential quenched from the melt. r²SCAN in the DFT code relaxed the atoms without spin, in a cell whose volume the potential had set, and HSE06 was run on the result. A gap lies between a cell's highest filled and lowest empty levels at Γ, so tail and defect states count. The formation energy is from the elements' crystals and O₂ and N₂ molecules, with no correction. The quench is many orders of magnitude faster than any real melt's, and the glass has no hydrogen or pores, so a deposited film may be denser or lighter. This composition may crystallise or unmix when it is really melted.", "check_against_measurements": "None of these values has been checked against measurements.", "atoms_in_the_cell": {"Al": 19, "O": 50, "Si": 2, "Ta": 7}, "shows_crystalline_order": false, "formation_energy_ev_per_atom": -3.05, "r2scan_gap_ev": 3.823, "hse06_gap_ev": 4.998, "relaxation": {"converged": true, "steps": 6, "energy_change_ev": -0.189, "largest_force_left_ev_per_angstrom": 0.044}, "structure_from_the_learned_potential": {"cubic_cell_side_angstrom": 9.994, "positions_angstrom": {"Al": [[6.497, 9.01, 7.664], [5.405, 9.318, 2.138], [8.406, 1.125, 4.642], [3.739, 6.053, 6.57], [2.171, 2.899, 9.173], [7.999, 8.673, 0.003], [7.89, 0.262, 2.27], [3.828, 2.911, 5.59], [2.87, 0.96, 3.05], [6.26, 3.632, 0.736], [1.373, 3.831, 6.339], [8.926, 3.391, 2.384], [9.545, 0.153, 7.559], [1.421, 0.686, 5.814], [0.583, 0.62, 0.549], [6.717, 3.242, 6.479], [2.031, 8.31, 8.14], [7.011, 8.134, 4.58], [5.759, 2.233, 3.673]], "O": [[8.893, 1.751, 3.043], [0.369, 4.39, 2.373], [7.888, 3.084, 7.838], [3.838, 0.036, 1.822], [5.146, 3.93, 4.787], [6.507, 6.602, 3.632], [4.193, 1.683, 4.268], [5.183, 8.81, 3.861], [9.003, 7.303, 0.142], [2.08, 2.296, 5.766], [4.251, 6.387, 4.892], [2.417, 9.908, 4.603], [0.956, 3.421, 7.971], [5.58, 2.59, 9.572], [0.093, 4.635, 5.523], [6.415, 7.897, 9.086], [5.835, 5.346, 0.557], [2.976, 4.508, 6.241], [0.986, 6.913, 8.321], [4.643, 5.929, 8.028], [1.499, 6.733, 0.939], [2.589, 7.797, 3.152], [8.946, 0.039, 0.877], [5.512, 0.355, 8.111], [7.93, 9.565, 3.966], [0.958, 2.443, 0.448], [8.063, 3.269, 0.779], [8.603, 7.259, 4.987], [3.263, 1.73, 8.574], [7.204, 4.896, 6.152], [3.468, 5.265, 2.676], [4.496, 7.67, 1.412], [1.2, 9.576, 7.164], [2.527, 2.638, 2.631], [8.185, 9.28, 8.182], [7.03, 2.135, 5.086], [8.0, 4.409, 3.456], [1.483, 9.291, 9.709], [2.983, 7.725, 6.528], [9.711, 1.305, 8.831], [1.491, 0.045, 2.049], [6.25, 8.339, 6.134], [9.604, 0.933, 5.901], [3.389, 7.931, 9.302], [9.817, 4.928, 9.649], [5.07, 2.672, 6.971], [6.263, 1.004, 2.494], [5.71, 3.57, 2.418], [6.937, 8.873, 1.437], [2.852, 4.237, 0.062]], "Si": [[0.321, 6.496, 9.739], [4.868, 1.782, 8.399]], "Ta": [[3.553, 8.243, 4.653], [8.488, 5.429, 4.951], [9.238, 3.178, 9.094], [2.564, 8.453, 1.229], [5.012, 6.799, 9.658], [2.136, 4.222, 1.811], [5.215, 5.262, 3.439]]}}, "structure_relaxed_by_dft": {"cubic_cell_side_angstrom": 9.994, "positions_angstrom": {"Al": [[6.482, 9.016, 7.67], [5.393, 9.297, 2.098], [8.407, 1.121, 4.632], [3.717, 6.064, 6.557], [2.162, 2.905, 9.192], [8.005, 8.67, 0.012], [7.885, 0.232, 2.269], [3.83, 2.922, 5.588], [2.874, 0.935, 3.038], [6.267, 3.648, 0.755], [1.359, 3.825, 6.35], [8.93, 3.41, 2.393], [9.535, 0.155, 7.559], [1.422, 0.673, 5.799], [0.57, 0.627, 0.539], [6.718, 3.26, 6.463], [2.04, 8.295, 8.1], [7.015, 8.118, 4.608], [5.78, 2.199, 3.662]], "O": [[8.881, 1.752, 3.038], [0.378, 4.396, 2.368], [7.922, 3.083, 7.829], [3.832, 0.036, 1.808], [5.184, 3.953, 4.817], [6.537, 6.555, 3.689], [4.202, 1.711, 4.263], [5.176, 8.777, 3.831], [9.028, 7.322, 0.12], [2.081, 2.291, 5.769], [4.277, 6.388, 4.89], [2.444, 9.91, 4.606], [0.965, 3.407, 7.982], [5.578, 2.609, 9.593], [0.078, 4.618, 5.535], [6.398, 7.885, 9.084], [5.831, 5.36, 0.612], [2.971, 4.501, 6.24], [0.995, 6.902, 8.296], [4.605, 5.948, 8.034], [1.502, 6.762, 0.912], [2.589, 7.785, 3.149], [8.936, 0.048, 0.874], [5.507, 0.364, 8.146], [7.924, 9.558, 3.972], [0.946, 2.465, 0.474], [8.072, 3.258, 0.782], [8.583, 7.258, 5.039], [3.264, 1.744, 8.589], [7.215, 4.92, 6.186], [3.494, 5.256, 2.673], [4.484, 7.706, 1.362], [1.195, 9.589, 7.163], [2.502, 2.61, 2.634], [8.172, 9.288, 8.182], [7.027, 2.121, 5.089], [8.006, 4.414, 3.467], [1.47, 9.286, 9.697], [2.963, 7.714, 6.508], [9.72, 1.307, 8.833], [1.495, 0.045, 2.023], [6.218, 8.383, 6.132], [9.6, 0.943, 5.899], [3.396, 7.98, 9.281], [9.797, 4.95, 9.606], [5.077, 2.682, 6.982], [6.261, 0.967, 2.494], [5.732, 3.548, 2.444], [6.948, 8.839, 1.453], [2.839, 4.234, 0.088]], "Si": [[0.331, 6.509, 9.713], [4.869, 1.797, 8.416]], "Ta": [[3.553, 8.221, 4.607], [8.487, 5.434, 4.966], [9.248, 3.189, 9.109], [2.547, 8.46, 1.167], [5.016, 6.786, 9.655], [2.14, 4.196, 1.831], [5.231, 5.244, 3.441]]}}, "run_times": ["a learned potential's quench at 7 K/ps in LAMMPS, 4 melts to a run, 4 runs (401 atoms): 5,173 to 5,229 s each on 4 vCPUs (AMD EPYC).", "a learned potential's quench of 6 small cells in LAMMPS (78 atoms): 255 s on 4 vCPUs (AMD EPYC).", "r²SCAN relaxation, 6 runs (78 atoms): 30 to 70 s each on 16 vCPUs (AMD EPYC, Intel Xeon).", "r²SCAN single point, 6 runs (78 atoms): 7 to 11 s each on 16 vCPUs (AMD EPYC, Intel Xeon).", "HSE06 single point, 6 runs (78 atoms): 13 to 23 s each on 16 vCPUs (AMD EPYC)."]}